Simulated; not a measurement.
{"series": "Adsorption of the hydrides of group 15 on hydroxylated rutile SnO₂(110), with 4.7 terminal OH and 4.7 bridging OH per nm²", "what_changes": "the element", "about": "These values are gathered from the members' own records, and the series may have further members that aren't given here. A pair of members is compared in the methods that have both. The methods disagree on it if two put it in opposite orders, each by more than any stated margin, and it's otherwise too close to tell if one is within that margin. Signs are counted likewise. A percentage is null where the mean size is within the margin. Agreement between methods doesn't show that they're right.", "quantities": [{"quantity": "adsorption energy, in eV", "methods_and_checks": ["Plane-wave PAW DFT, with one adsorbate in a periodic slab's cell. A learned potential proposed the poses, r²SCAN+rVV10 relaxed the best, and the other functionals took its lowest structure, which they relaxed again on metals and left as it was elsewhere, so another form may be lower in them. Each value is for the lowest structure found in which the adsorbate stays whole, counted from the clean slab and the free adsorbate, and is negative for binding. A member that reacted in every start, or in effect in its lowest structure, is missing. Reactions weren't searched for and no barrier was calculated, so a member with no remark on a lower product may be only metastable too. Members can also differ in their cell, as each one's coverage shows, and unlike surfaces in their slab's thickness and in how fully they're ended."], "members": [{"member": "NH3", "note": "0.8 per nm²; hydrogen-bonded; the search also met a lower product of a reaction, at -0.68 eV in r²SCAN+rVV10; its class is unchecked against measurements", "r²SCAN+rVV10": -0.59, "rev-vdW-DF2": -0.58, "RPBE-D3": -0.53, "HSE06-D3": -0.58, "ωB97M-V": -0.51}, {"member": "PH3", "note": "0.8 per nm²; no bond to the surface; its class is unchecked against measurements", "r²SCAN+rVV10": -0.3, "rev-vdW-DF2": -0.29, "RPBE-D3": -0.26, "HSE06-D3": -0.37, "ωB97M-V": -0.28}, {"member": "AsH3", "note": "0.8 per nm²; no bond to the surface; its class is unchecked against measurements; its own record has a doubt", "r²SCAN+rVV10": -0.26, "rev-vdW-DF2": -0.23, "RPBE-D3": -0.25, "HSE06-D3": -0.35, "ωB97M-V": -0.28}], "agreement": {"margin": 0.05, "all methods": {"on_each_member's_sign": {"agree": 3, "disagree": 0}, "on_each_pair's_order": {"agree": 2, "disagree": 0, "too_close_to_tell": 1}}, "rev-vdW-DF2 against r²SCAN+rVV10": {"on_each_member's_sign": {"agree": 3, "disagree": 0}, "on_each_pair's_order": {"agree": 2, "disagree": 0, "too_close_to_tell": 1}, "mean_difference": 0.0167, "mean_absolute_difference_as_percent_of_the_mean_size": 4.3, "mean_absolute_difference_in_changes_between_members_as_percent_of_their_mean_size": 6.1}, "RPBE-D3 against r²SCAN+rVV10": {"on_each_member's_sign": {"agree": 3, "disagree": 0}, "on_each_pair's_order": {"agree": 2, "disagree": 0, "too_close_to_tell": 1}, "mean_difference": 0.0367, "mean_absolute_difference_as_percent_of_the_mean_size": 9.6, "mean_absolute_difference_in_changes_between_members_as_percent_of_their_mean_size": 15.2}, "HSE06-D3 against r²SCAN+rVV10": {"on_each_member's_sign": {"agree": 3, "disagree": 0}, "on_each_pair's_order": {"agree": 2, "disagree": 0, "too_close_to_tell": 1}, "mean_difference": -0.05, "mean_absolute_difference_as_percent_of_the_mean_size": 14.8, "mean_absolute_difference_in_changes_between_members_as_percent_of_their_mean_size": 30.3}, "ωB97M-V against r²SCAN+rVV10": {"on_each_member's_sign": {"agree": 3, "disagree": 0}, "on_each_pair's_order": {"agree": 2, "disagree": 0, "too_close_to_tell": 1}, "mean_difference": 0.0267, "mean_absolute_difference_as_percent_of_the_mean_size": 10.4, "mean_absolute_difference_in_changes_between_members_as_percent_of_their_mean_size": 30.3}}}]}